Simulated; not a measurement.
{"formula": "BaPd4Si2", "space_group": "P4_2/mnm", "property": "plasma frequency and Fermi velocity", "method": {"name": "r²SCAN", "program": "The DFT code and BoltzTraP2 26.3.1", "known_error": "In our tests on 28 metals, its plasma frequencies missed the measured ones by 13% in the median and were mostly too high, most of all in the magnets Fe and FeSn, at 1.7 and 2.6 times the measured."}, "notes": ["BoltzTraP2 interpolated the bands from 565 irreducible k-points. The sums over the Fermi surface are at 300 K, without spin–orbit coupling. The plasma frequency is Drude's, unscreened. All electrons are taken to have one mean free path λ, which isn't calculated. Correlations that make electrons heavier are left out."], "structure": {"cell": {"a": 8.18, "c": 3.732}, "sites": [["Ba", "2a", 0, 0, 0], ["Pd", "8i", 0.1674, 0.5848, 0], ["Si", "4f", 0.271, 0.271, 0]], "relaxed_in": "r²SCAN", "starting_structure": "a guess, made by putting other elements into a known structure and scaling its cell"}, "values": {"plasma_frequency_eV": 3.81, "rms_fermi_velocity_1e5_m_per_s": 3.87, "resistivity_times_mean_free_path_1e-16_ohm_m2": 14.9, "lowest_plasma_frequency_eV": 3.36, "highest_plasma_frequency_eV": 4.58, "resistivity_times_mean_free_path_along_best_axis_1e-16_ohm_m2": 12.6, "resistivity_times_mean_free_path_along_worst_axis_1e-16_ohm_m2": 16.4}, "ground_state": {"method": "r²SCAN", "program": "dft", "energy_above_hull_meV_per_atom": 131, "magnetic_order": "none"}, "notes_on_the_results": {"notes": ["The plasma frequency is 3.36 eV in the ab plane and 4.58 along c, with a root mean square of 3.81. On their own k-mesh, these sums have 0.66 states per eV and atom at the Fermi level.", "The resistivity times λ is 16.4 × 10⁻¹⁶ Ω m² in the ab plane and 12.6 along c, with a harmonic mean of 14.9."]}, "run_times": {"this_property": ["r²SCAN single point with band energies, 7 runs (14 atoms, 192 k-points): from 8 s (bands at 99 k-points) to 32 s (bands at 565 k-points) on 16 vCPUs (AMD EPYC), summing to 2.1 min.", "BoltzTraP2, band interpolation and Boltzmann transport, 4 runs (14 atoms, 8 bands): from 3 s (45 irreducible k-points) to 7 s (565 irreducible k-points) on 4 vCPUs (AMD EPYC), summing to 19 s.", "Together these used 35 vCPU-minutes."]}}